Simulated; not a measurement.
{"series": "Adsorption of Hhfac on the hydroxylated (100) faces of Si and Ge", "what_changes": "the share of Ge", "about": "These values are gathered from the members' own records, and the series may have further members that aren't given here. A pair of members is compared in the methods that have both. The methods disagree on it if two put it in opposite orders, each by more than any stated margin, and it's otherwise too close to tell if one is within that margin. Signs are counted likewise. A percentage is null where the mean size is within the margin. Agreement between methods doesn't show that they're right.", "quantities": [{"quantity": "adsorption energy, in eV", "methods_and_checks": ["Plane-wave PAW DFT, with one adsorbate in a periodic slab's cell. A learned potential proposed the poses, r²SCAN+rVV10 relaxed the best, and the other functionals took its lowest structure, which they relaxed again on metals and left as it was elsewhere, so another form may be lower in them. Each value is for the lowest structure found in which the adsorbate stays whole, counted from the clean slab and the free adsorbate, and is negative for binding. A member that reacted in every start, or in effect in its lowest structure, is missing. Reactions weren't searched for and no barrier was calculated, so a member with no remark on a lower product may be only metastable too. Members can also differ in their cell, as each one's coverage shows, and unlike surfaces in their slab's thickness and in how fully they're ended."], "members": [{"member": "Si(100)-(2×1), with one OH and one H on each dimer, and every OH on the same side of the row", "note": "0.8 per nm²; hydrogen-bonded; counted from a metastable form of the clean slab; the search also met a lower product of a reaction, at -1.58 eV in r²SCAN+rVV10; its class is unchecked against measurements", "r²SCAN+rVV10": -0.67, "rev-vdW-DF2": -0.58, "RPBE-D3": -0.5, "HSE06-D3": -0.59, "ωB97M-V": -0.68}, {"member": "Si₀.₅Ge₀.₅(100), with OH on each dimer's Si and H on its Ge, on alternate sides of the row", "note": "0.8 per nm²; hydrogen-bonded; the search also met a lower product of a reaction, at -1.45 eV in r²SCAN+rVV10; its class is unchecked against measurements", "r²SCAN+rVV10": -0.64, "rev-vdW-DF2": -0.56, "RPBE-D3": -0.48, "HSE06-D3": -0.6, "ωB97M-V": -0.64}, {"member": "Ge(100)-(2×1), with one OH and one H on each dimer, and every OH on the same side of the row", "note": "0.8 per nm²; hydrogen-bonded; the search also met a lower product of a reaction, at -0.92 eV in r²SCAN+rVV10; its class is unchecked against measurements", "r²SCAN+rVV10": -0.7, "rev-vdW-DF2": -0.61, "RPBE-D3": -0.5, "HSE06-D3": -0.61, "ωB97M-V": -0.69}], "agreement": {"margin": 0.05, "all methods": {"on_each_member's_sign": {"agree": 3, "disagree": 0}, "on_each_pair's_order": {"agree": 0, "disagree": 0, "too_close_to_tell": 3}}, "rev-vdW-DF2 against r²SCAN+rVV10": {"on_each_member's_sign": {"agree": 3, "disagree": 0}, "on_each_pair's_order": {"agree": 0, "disagree": 0, "too_close_to_tell": 3}, "mean_difference": 0.0867, "mean_absolute_difference_as_percent_of_the_mean_size": 12.9, "mean_absolute_difference_in_changes_between_members_as_percent_of_their_mean_size": null}, "RPBE-D3 against r²SCAN+rVV10": {"on_each_member's_sign": {"agree": 3, "disagree": 0}, "on_each_pair's_order": {"agree": 0, "disagree": 0, "too_close_to_tell": 3}, "mean_difference": 0.177, "mean_absolute_difference_as_percent_of_the_mean_size": 26.4, "mean_absolute_difference_in_changes_between_members_as_percent_of_their_mean_size": null}, "HSE06-D3 against r²SCAN+rVV10": {"on_each_member's_sign": {"agree": 3, "disagree": 0}, "on_each_pair's_order": {"agree": 0, "disagree": 0, "too_close_to_tell": 3}, "mean_difference": 0.07, "mean_absolute_difference_as_percent_of_the_mean_size": 10.4, "mean_absolute_difference_in_changes_between_members_as_percent_of_their_mean_size": null}, "ωB97M-V against r²SCAN+rVV10": {"on_each_member's_sign": {"agree": 3, "disagree": 0}, "on_each_pair's_order": {"agree": 0, "disagree": 0, "too_close_to_tell": 3}, "mean_difference": 0.0, "mean_absolute_difference_as_percent_of_the_mean_size": 1.0, "mean_absolute_difference_in_changes_between_members_as_percent_of_their_mean_size": null}}}]}